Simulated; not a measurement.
{"material": "Cmcm NbB(010) on P4₂/mmc PtS(101)", "family": "metals on semiconductors and insulators", "design": {"substrate": "PtS", "film": "NbB", "fit": 1}, "method": "One abrupt interface between two stoichiometric slabs in vacuum, at 0 K, with the film strained to the substrate. Indices are on the axes of each space group's standard setting. Each crystal was relaxed beforehand in r²SCAN+rVV10 in VASP. The learned potential PET-MAD ranked its faces and endings, and with D3 chose the arrangement, and but for magnetic metals and some other magnets set the film's thinning and inner displacements and each slab's far face, which DFT holds as they are. r²SCAN+rVV10 in our DFT code (PAW, 480 eV, dipole correction) relaxed up to 6 Å on each side of the interface, and the same atoms of each slab alone, for up to three pairs of endings. The values are those of the pair with the highest work of separation less the cost of its two cuts, which is the potential's less what the bare slabs gain in DFT. Band edges are those of the unstrained bulk crystals in HSE06, plus any spin–orbit shift from r²SCAN in VASP, lined up by the atoms' potentials in each slab's middle, and followed to the interface along any field there.", "check_against_measurements": {"summary": "The barriers were compared with published measurements on 249 pairs, whatever face was measured and with a pair's two barriers related by its measured gap, and were 0.45 eV off for electrons and 0.53 for holes (root mean square), with the largest misses on wide gaps. Their differences between two substrates under one metal beat predicting none, though for electrons only narrowly without the gaps of over 5 eV, but those between two metals on one substrate didn't: they were 0.44 eV off against 0.38, though 70% of those measured at 0.2 eV or more had the right sign. The works were compared with those of 62 pairs, mostly from liquid drops on ceramics or glass and then raised by 28% (the median by which the solid metals' calculated surface energies exceed their liquids' measured surface tensions), and were 0.76 J/m² too high on average, most of all on nitrides, SiC and diamond, and their differences were worse than predicting none (1.04 against 0.54 J/m²). The dipole is unchecked. Where two metals' barriers were calculated to differ by 0.65 eV or more, the measured difference was typically a third of that, so a ranking of metals is the calculation's, and may not hold in real contacts. The 25 electron barriers that were calculated at 0.6 eV or less, with 1.5 eV or more for holes, were 0.5 eV too low on average. About a fifth of the library was added after this comparison: most of its magnets, ordered alloys and semimetals, every crystal of over 24 atoms, and those with Pr, Nd or a noble gas. Eleven electron barriers with those metals, seven of them Cr's, were then 0.77 eV off, or 0.43 without Cr on BN, which was 2.2 eV too low. Three more were stopped unfinished.", "properties": {"electron barrier": {"bar": "missed, with an error in a change of substrate of 0.63 eV, against a bar of 0.40 and 1.31 for predicting no change", "least_change_taken_as_resolved": "0.65 eV"}, "hole barrier": {"bar": "missed, with an error in a change of substrate of 0.80 eV, against a bar of 0.40 and 1.71 for predicting no change", "least_change_taken_as_resolved": "0.8 eV"}}, "failed": {"a barrier's change between two metals on one substrate": "an error of 0.44 eV, against a bar of 0.40 and 0.38 for predicting no change", "work of separation": "an error in a change of 1.04 J/m², against a bar of 0.45 and 0.54 for predicting no change"}}, "known_limit": "Against measurements of liquid metals on crystals with a gap, this method's works of separation did worse than predicting no change. They are those of ideal, clean faces, and can be many times the measured ones, above all on diamond, SiC and nitrides.", "warnings": ["Nothing tests how far the two crystals would react in time, or whether this interface could be grown. Other faces, endings or oxygen contents can give very different values."], "caution": "Some of these results are doubtful; see the notes after them.", "substrate": {"formula": "PtS", "space_group": "P4_2/mmc", "lattice_lengths_A": [3.476, 3.476, 6.121], "face": "(101)", "cells_in_the_ending": 1, "outer_planes_before_relaxing": "S, Pt₂ at 0.8 Å, S at 1.5 Å", "on_the_relaxed_bare_face": "each element's outermost atom lies at a depth of 0.0 Å for S and 0.8 Å for Pt", "hse06_gap_eV": 1.57, "r2scan_rvv10_gap_without_spin_orbit_coupling_eV": 0.8, "spin_orbit_coupling_included": true, "bare_ionisation_energy_eV": 6.04, "bare_electron_affinity_eV": 4.47}, "film": {"formula": "NbB", "space_group": "Cmcm", "lattice_lengths_A": [3.292, 8.725, 3.164], "face": "(010)", "cells_in_the_ending": 1, "outer_planes_before_relaxing": "Nb, B at 0.8 Å, B at 1.8 Å, Nb at 2.5 Å", "on_the_relaxed_bare_face": "each element's outermost atom lies at a depth of 0.0 Å for Nb and 0.8 Å for B", "note": "The lattice lengths are the unstrained crystal's, and the bare levels the strained film's.", "bare_work_function_eV": 4.35}, "fit": "5 cells of NbB(010) on 2 of PtS(101), with [10-2] along [010], in 48.9 Å² and 124 atoms; the film is strained by −1.4% and −4.7% in the plane and +1.7% along its normal", "values": {"electron_barrier_eV": 0.95, "hole_barrier_eV": 0.62, "work_of_separation_J_per_m2": 3.71, "shortest_distance_across_A": 2.45, "interface_dipole_eV": -1.07}, "standard_errors": {}, "definitions": {"electron_barrier_eV": "The substrate's conduction edge less the Fermi level.", "hole_barrier_eV": "The Fermi level less the substrate's valence edge.", "work_of_separation_J_per_m2": "The energy to part the interface into two relaxed slabs, with the film still strained.", "shortest_distance_across_A": "The shortest distance between an atom of the substrate and one of the film.", "interface_dipole_eV": "How far joining raises the film's levels against the substrate's, from where a common vacuum level puts them."}, "search": ["the learned potential PET-MAD, with D3's dispersion, relaxed 32 placings, and has a work of separation of 3.96 J/m² for this one", "PtS ends, before relaxing and in one cell of its face, in S, Pt₂ at 0.8 Å, S at 1.5 Å", "NbB ends, before relaxing and in one cell of its face, in Nb, B at 0.8 Å, B at 1.8 Å, Nb at 2.5 Å"], "other_endings": [], "bonding": "shortest distance across 2.45 Å (Nb–S, the film's atom first); contacts within 1.17 times their covalent radii and 0.7 Å of both atoms' shortest: Nb–S 12.3 per nm² at 2.45–3.11 Å, B–Pt 2.0 per nm² at 2.55 Å, Nb–Pt 18.4 per nm² at 2.66–3.00 Å", "structure": {"cell_A": [[6.953, 0.0, 0.0], [0.0, 7.04, 0.0], [0.0, 0.0, 50.4]], "symbols": "S Pt Pt S S Pt Pt S S Pt Pt S S Pt Pt S S Pt Pt S S Pt Pt S S Pt Pt S S Pt Pt S S Pt Pt S S Pt Pt S S Pt Pt S S Pt Pt S S Pt Pt S S Pt Pt S S Pt Pt S S Pt Pt S Nb B B Nb Nb B B Nb Nb B B Nb Nb B B Nb Nb B B Nb Nb B B Nb Nb B B Nb Nb B B Nb Nb B B Nb Nb B B Nb Nb B B Nb Nb B B Nb Nb B B Nb Nb B B Nb Nb B B Nb", "substrate_atoms": 64, "positions_from_the_learned_potential_A": [[6.95, 3.45, 7.31], [1.74, 2.14, 8.1], [0.0, 5.55, 8.12], [0.0, 0.76, 8.77], [0.0, 5.12, 10.32], [1.74, 3.78, 11.04], [0.0, 0.27, 11.04], [0.0, 2.45, 11.8], [0.0, 6.83, 13.3], [1.74, 5.5, 14.06], [0.0, 1.98, 14.06], [0.0, 4.16, 14.81], [0.0, 1.5, 16.33], [1.74, 0.17, 17.08], [0.0, 3.69, 17.08], [0.0, 5.88, 17.84], [0.0, 3.22, 19.35], [1.74, 1.89, 20.1], [0.0, 5.41, 20.1], [0.0, 0.56, 20.86], [0.0, 4.94, 22.37], [1.74, 3.61, 23.13], [0.0, 0.09, 23.13], [0.0, 2.28, 23.88], [6.94, 6.64, 25.39], [1.73, 5.34, 26.15], [6.92, 1.79, 26.13], [6.95, 3.97, 26.89], [0.02, 1.2, 28.38], [1.82, 6.93, 28.96], [0.29, 3.28, 29.26], [0.18, 5.48, 29.75], [3.48, 3.45, 7.31], [5.21, 2.14, 8.1], [3.48, 5.55, 8.12], [3.48, 0.76, 8.77], [3.48, 5.12, 10.32], [5.22, 3.78, 11.04], [3.48, 0.27, 11.04], [3.48, 2.45, 11.8], [3.48, 6.83, 13.3], [5.21, 5.5, 14.06], [3.48, 1.98, 14.06], [3.48, 4.16, 14.81], [3.48, 1.5, 16.33], [5.21, 0.17, 17.08], [3.48, 3.69, 17.08], [3.48, 5.88, 17.84], [3.48, 3.22, 19.35], [5.21, 1.89, 20.1], [3.48, 5.41, 20.1], [3.48, 0.56, 20.86], [3.48, 4.94, 22.37], [5.21, 3.61, 23.13], [3.48, 0.09, 23.13], [3.48, 2.28, 23.88], [3.49, 6.66, 25.39], [5.21, 5.31, 26.14], [3.51, 1.82, 26.13], [3.46, 4.0, 26.9], [3.45, 1.34, 28.38], [5.19, 1.37, 30.04], [3.17, 3.42, 29.29], [3.58, 5.62, 29.92], [4.44, 6.83, 43.09], [3.74, 1.9, 42.29], [5.13, 1.2, 41.33], [3.05, 0.49, 40.53], [5.13, 1.2, 38.7], [4.44, 3.31, 37.9], [4.44, 6.83, 36.9], [3.75, 1.9, 36.11], [4.44, 6.85, 34.27], [3.75, 1.9, 33.42], [5.14, 1.21, 32.44], [4.43, 3.36, 31.67], [5.83, 2.61, 43.09], [5.13, 4.72, 42.29], [6.52, 4.01, 41.33], [4.44, 3.31, 40.53], [6.52, 4.01, 38.7], [5.83, 6.13, 37.9], [5.83, 2.61, 36.9], [5.14, 4.72, 36.11], [5.83, 2.59, 34.24], [5.13, 4.72, 33.5], [6.52, 4.01, 32.54], [5.76, 6.11, 31.63], [0.27, 5.42, 43.09], [6.52, 0.49, 42.29], [0.96, 6.83, 41.33], [5.83, 6.12, 40.53], [0.96, 6.83, 38.7], [0.27, 1.9, 37.9], [0.27, 5.42, 36.9], [6.53, 0.49, 36.11], [0.27, 5.42, 34.26], [6.52, 0.49, 33.42], [0.95, 6.82, 32.52], [0.35, 1.92, 31.63], [1.66, 1.2, 43.09], [0.96, 3.31, 42.29], [2.35, 2.61, 41.33], [0.27, 1.9, 40.53], [2.35, 2.61, 38.7], [1.66, 4.72, 37.9], [1.66, 1.2, 36.9], [0.96, 3.31, 36.11], [1.66, 1.19, 34.26], [0.97, 3.31, 33.45], [2.38, 2.61, 32.54], [1.67, 4.7, 31.59], [3.05, 4.01, 43.09], [2.35, 6.12, 42.29], [3.74, 5.42, 41.33], [1.66, 4.72, 40.53], [3.74, 5.42, 38.7], [3.05, 0.49, 37.9], [3.05, 4.01, 36.9], [2.35, 6.13, 36.11], [3.04, 4.01, 34.29], [2.34, 6.12, 33.46], [3.73, 5.41, 32.63], [3.03, 0.44, 31.62]], "relaxed_positions_A": [[6.95, 3.45, 7.31], [1.74, 2.14, 8.1], [0.0, 5.55, 8.12], [0.0, 0.76, 8.77], [0.0, 5.12, 10.32], [1.74, 3.78, 11.04], [0.0, 0.27, 11.04], [0.0, 2.45, 11.8], [0.0, 6.83, 13.3], [1.74, 5.5, 14.06], [0.0, 1.98, 14.06], [0.0, 4.16, 14.81], [0.0, 1.5, 16.33], [1.74, 0.17, 17.08], [0.0, 3.69, 17.08], [0.0, 5.88, 17.84], [0.0, 3.22, 19.35], [1.74, 1.89, 20.1], [0.0, 5.41, 20.1], [0.0, 0.56, 20.86], [0.0, 4.94, 22.37], [1.74, 3.61, 23.13], [0.0, 0.09, 23.13], [0.0, 2.28, 23.88], [6.95, 6.65, 25.39], [1.75, 5.31, 26.1], [6.95, 1.8, 26.15], [6.96, 3.98, 26.88], [0.05, 1.26, 28.41], [1.82, 6.97, 29.02], [0.39, 3.34, 29.31], [0.18, 5.51, 29.78], [3.48, 3.45, 7.31], [5.21, 2.14, 8.1], [3.48, 5.55, 8.12], [3.48, 0.76, 8.77], [3.48, 5.12, 10.32], [5.22, 3.78, 11.04], [3.48, 0.27, 11.04], [3.48, 2.45, 11.8], [3.48, 6.83, 13.3], [5.21, 5.5, 14.06], [3.48, 1.98, 14.06], [3.48, 4.16, 14.81], [3.48, 1.5, 16.33], [5.21, 0.17, 17.08], [3.48, 3.69, 17.08], [3.48, 5.88, 17.84], [3.48, 3.22, 19.35], [5.21, 1.89, 20.1], [3.48, 5.41, 20.1], [3.48, 0.56, 20.86], [3.48, 4.94, 22.37], [5.21, 3.61, 23.13], [3.48, 0.09, 23.13], [3.48, 2.28, 23.88], [3.49, 6.66, 25.39], [5.22, 5.3, 26.09], [3.5, 1.83, 26.15], [3.49, 4.01, 26.88], [3.45, 1.37, 28.39], [5.18, 1.34, 30.05], [3.22, 3.47, 29.37], [3.54, 5.64, 29.94], [4.42, 6.78, 43.18], [3.73, 1.85, 42.38], [5.12, 1.15, 41.42], [3.03, 0.44, 40.62], [5.12, 1.15, 38.79], [4.42, 3.26, 38.0], [4.42, 6.78, 36.99], [3.73, 1.85, 36.22], [4.43, 6.79, 34.38], [3.73, 1.84, 33.5], [5.11, 1.15, 32.59], [4.42, 3.25, 31.73], [5.81, 2.56, 43.18], [5.12, 4.67, 42.38], [6.51, 3.96, 41.42], [4.42, 3.26, 40.62], [6.51, 3.97, 38.79], [5.81, 6.08, 38.0], [5.81, 2.56, 36.99], [5.12, 4.67, 36.21], [5.82, 2.55, 34.34], [5.12, 4.67, 33.53], [6.51, 3.96, 32.59], [5.72, 6.11, 31.69], [0.25, 5.37, 43.18], [6.51, 0.44, 42.38], [0.95, 6.78, 41.42], [5.82, 6.08, 40.62], [0.95, 6.78, 38.79], [0.25, 1.85, 38.0], [0.25, 5.37, 36.99], [6.51, 0.44, 36.21], [0.25, 5.38, 34.32], [6.5, 0.45, 33.48], [0.93, 6.79, 32.58], [0.29, 1.88, 31.67], [1.64, 1.15, 43.18], [0.95, 3.26, 42.38], [2.34, 2.56, 41.42], [0.25, 1.85, 40.62], [2.34, 2.56, 38.79], [1.64, 4.67, 38.0], [1.64, 1.15, 36.99], [0.95, 3.26, 36.21], [1.64, 1.15, 34.33], [0.95, 3.26, 33.5], [2.36, 2.56, 32.59], [1.66, 4.66, 31.64], [3.03, 3.97, 43.18], [2.34, 6.07, 42.38], [3.73, 5.37, 41.42], [1.64, 4.67, 40.62], [3.73, 5.37, 38.79], [3.03, 0.45, 38.0], [3.03, 3.96, 36.99], [2.34, 6.08, 36.21], [3.03, 3.95, 34.35], [2.34, 6.08, 33.52], [3.72, 5.37, 32.68], [3.03, 0.41, 31.68]], "largest_force_eV_per_A": 0.071}, "notes_on_the_results": {"warnings": ["The joined cell has rearranged, moving an atom of Pt in PtS by 1.6 Å, and another search could end elsewhere.", "The crystals have begun to react or mix, and the values include that. These atoms have lost at least half of their shortest bonds to their own crystal, and are bonded to the other: 1 Pt of PtS (from S to B)."]}, "run_times": ["structure search with the learned potential PET-MAD and D3 (124 atoms): 167 s on 16 vCPUs (AMD EPYC).", "r²SCAN+rVV10 potentials and edges of a bulk crystal in our DFT code (4 atoms): 8 s on 16 vCPUs (Intel Xeon).", "HSE06 band edges of a bulk crystal in our DFT code (4 atoms): 8 s on 16 vCPUs (Intel Xeon).", "r²SCAN+rVV10 relaxation of a slab in our DFT code, 3 runs (60 to 124 atoms): 34 to 324 s each on 16 vCPUs (AMD EPYC, Intel Xeon).", "r²SCAN+rVV10 single point of a slab in our DFT code (124 atoms): 200 s on 60 vCPUs (AMD EPYC).", "r²SCAN+rVV10 single point of a slab in our DFT code, 2 runs (60 to 64 atoms): 61 to 105 s each on 16 vCPUs (AMD EPYC, Intel Xeon)."]}